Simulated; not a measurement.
{"material": "Pmc2₁ ScAlN₂(100) [wurtzite (11-20)] on Pmn2₁ Cu₂ZnSiS₄(110)", "family": "junctions of semiconductors and insulators", "design": {"substrate": "Cu2ZnSiS4", "film": "ScAlN2", "fit": 1}, "method": "One abrupt interface between two stoichiometric slabs in vacuum, at 0 K, with the film strained to the substrate. Indices are on the axes of each space group's standard setting. Each crystal was relaxed beforehand in r²SCAN+rVV10 in VASP. The learned potential PET-MAD ranked its faces and endings, and with D3 chose the arrangement, and but for magnetic metals and some other magnets set the film's thinning and inner displacements and each slab's far face, which DFT holds as they are. r²SCAN+rVV10 in our DFT code (PAW, 480 eV, dipole correction) relaxed up to 6 Å on each side of the interface, and the same atoms of each slab alone, for up to three pairs of endings. The values are those of the pair with the highest work of separation less the cost of its two cuts, which is the potential's less what the bare slabs gain in DFT. Band edges are those of the unstrained bulk crystals in HSE06, plus any spin–orbit shift from r²SCAN in VASP, lined up by the atoms' potentials in each slab's middle, and followed to the interface along any field there.", "check_against_measurements": {"summary": "The valence offsets were compared with published measurements on 103 pairs, whatever face was measured, and the conduction offsets on 40, many of them derived from measured gaps. They were 0.91 and 0.93 eV off (root mean square). Half of the valence offsets were within 0.38 eV, but 19 missed by over 1 eV, and the worst by 3.9 eV. Sorted afterwards, those with a face that is said to be made neutral by a partly filled plane, or with a warning of a field, did no better than predicting no change, and those with a gap of over 6 eV were about 1.2 eV off. The work and the dipole are unchecked. About a fifth of the library was added after this comparison: most of its magnets, ordered alloys and semimetals, every crystal of over 24 atoms, and those with Pr, Nd or a noble gas.", "properties": {"valence offset": {"bar": "missed, with a mean error in a change of 0.92 eV, against a bar of 0.35 and 1.76 for predicting no change", "least_change_taken_as_resolved": "0.95 eV"}, "conduction offset": {"bar": "missed, with a mean error in a change of 0.70 eV, against a bar of 0.35 and 1.42 for predicting no change", "least_change_taken_as_resolved": "0.95 eV"}}}, "warnings": ["Under this face, ScAlN₂'s ordered cell has planes with unlike shares of Sc and Al, where a random alloy's are alike. So its bare levels and the values belong to this ordering and ending, and needn't be the alloy's.", "ScAlN₂ is a small ordered cell, which stands for a crystal whose mixed atoms are usually disordered. Its gap and band edges may differ from a random one's by a few tenths of an eV.", "Nothing tests how far the two crystals would react in time, or whether this interface could be grown. Other faces, endings or oxygen contents can give very different values."], "substrate": {"formula": "Cu2ZnSiS4", "space_group": "Pmn2_1", "lattice_lengths_A": [7.283, 6.384, 6.099], "face": "(110)", "cells_in_the_ending": 1, "outer_planes_before_relaxing": "ZnS, CuS at 0.4 Å, CuS at 1.1 Å, SiS at 1.6 Å", "on_the_relaxed_bare_face": "each element's outermost atom lies at a depth of 0.0 Å for S, 0.7 Å for Zn, 0.9 Å for Cu and 1.6 Å for Si", "hse06_gap_eV": 2.7, "r2scan_rvv10_gap_without_spin_orbit_coupling_eV": 1.81, "spin_orbit_coupling_included": true, "bare_ionisation_energy_eV": 5.7, "bare_electron_affinity_eV": 3.0}, "film": {"formula": "ScAlN2", "space_group": "Pmc2_1", "lattice_lengths_A": [3.322, 5.916, 4.934], "face": "(100)", "cells_in_the_ending": 1, "outer_planes_before_relaxing": "Sc₂N₂, Al₂N₂ at 1.7 Å", "on_the_relaxed_bare_face": "each element's outermost atom lies at a depth of 0.0 Å for Sc, 0.1 Å for N and 1.7 Å for Al", "note": "The lattice lengths are the unstrained crystal's, and the bare levels the strained film's.", "hse06_gap_eV": 4.21, "r2scan_rvv10_gap_without_spin_orbit_coupling_eV": 3.37, "spin_orbit_coupling_included": false, "bare_ionisation_energy_eV": 4.01, "bare_electron_affinity_eV": -0.2}, "fit": "2 cells of ScAlN₂(100) on 1 of Cu₂ZnSiS₄(110), with [010] along [001], in 59.1 Å² and 160 atoms; the film is strained by +3.1% and −1.9% in the plane and −0.5% along its normal", "values": {"valence_offset_eV": -0.14, "conduction_offset_eV": 1.37, "work_of_separation_J_per_m2": 1.36, "shortest_distance_across_A": 1.9, "interface_dipole_eV": -1.83, "alignment": "between types I and II, as the two valence edges are nearly level"}, "standard_errors": {"work_of_separation_J_per_m2": 0.02, "valence_offset_eV": 1.13, "conduction_offset_eV": 1.13, "interface_dipole_eV": 0.28, "shortest_distance_across_A": 0.08}, "definitions": {"valence_offset_eV": "The film's valence edge less the substrate's.", "conduction_offset_eV": "The film's conduction edge less the substrate's.", "work_of_separation_J_per_m2": "The energy to part the interface into two relaxed slabs, with the film still strained.", "shortest_distance_across_A": "The shortest distance between an atom of the substrate and one of the film.", "interface_dipole_eV": "How far joining raises the film's levels against the substrate's, from where a common vacuum level puts them.", "standard_errors": "Rough allowances for tied endings, a field in a slab, charge in r²SCAN's bands or a semimetal's gap on the k-mesh. They aren't statistical, and leave out the method's own error."}, "search": ["the learned potential PET-MAD, with D3's dispersion, relaxed 32 placings of 2 pairs of endings, and has a work of separation of 1.43 J/m² for this one", "Cu₂ZnSiS₄ ends, before relaxing and in one cell of its face, in ZnS, CuS at 0.4 Å, CuS at 1.1 Å, SiS at 1.6 Å", "ScAlN₂ ends, before relaxing and in one cell of its face, in Sc₂N₂, Al₂N₂ at 1.7 Å", "ScAlN₂'s indices are on its ordered cell's axes, and its (100) is the (11-20) face of its parent wurtzite"], "other_endings": ["in the same DFT with ScAlN₂ ending in Al₂N₂, Sc₂N₂ at 1.7 Å, which ranks 0.04 J/m² behind: valence offset −2.40 eV, conduction offset −0.90 eV, dipole −1.26 eV and work of separation 1.33 J/m², with a bare ionisation energy of 6.85 eV for ScAlN₂ and N–Si nearest across (its joined cell's furthest atom, of Si, moved 1.42 Å; less sure, for a field in a slab and a rearranged joined cell)", "another pair of endings ties with the first, in this ranking or in the potential's alone, so its values could have come first"], "bonding": "shortest distance across 1.90 Å (N–Zn, the film's atom first); contacts within 1.17 times their covalent radii and 0.7 Å of both atoms' shortest: N–Zn 1.7 per nm² at 1.90 Å, N–Cu 1.7 per nm² at 1.91 Å, Sc–S 6.8 per nm² at 2.52–3.17 Å", "structure": {"cell_A": [[6.099, 0.0, 0.0], [0.0, 9.685, 0.0], [0.0, 0.0, 51.84]], "symbols": "Zn S Cu S Cu S Si S S Si S Cu S Cu S Zn Zn S Cu S Cu S Si S S Si S Cu S Cu S Zn Zn S Cu S Cu S Si S S Si S Cu S Cu S Zn Zn S Cu S Cu S Si S S Si S Cu S Cu S Zn Al Al N N Sc Sc N N Al Al N N Sc Sc N N Al Al N N Sc Sc N N Al Al N N Sc Sc N N Al Al N N Sc Sc N N Al Al N N Sc Sc N N Al Al N N Sc Sc N N Al Al N N Sc Sc N N Al Al N N Sc Sc N N Al Al N N Sc Sc N N Al Al N N Sc Sc N N Al Al N N Sc Sc N N", "substrate_atoms": 64, "positions_from_the_learned_potential_A": [[5.89, 3.18, 7.48], [3.77, 2.81, 6.8], [2.88, 4.63, 7.73], [0.77, 5.22, 7.31], [5.8, 9.26, 8.56], [3.73, 9.22, 7.89], [3.11, 1.48, 8.35], [0.94, 1.41, 8.3], [4.02, 5.85, 9.19], [0.07, 5.77, 9.24], [0.85, 7.72, 9.64], [3.13, 7.93, 9.63], [3.8, 2.17, 10.3], [6.08, 2.22, 10.23], [0.74, 4.35, 10.72], [3.09, 4.37, 10.73], [0.04, 8.44, 11.72], [3.82, 8.41, 11.73], [3.03, 0.83, 12.02], [0.77, 0.94, 12.06], [6.08, 5.02, 12.76], [3.82, 5.07, 12.87], [3.09, 7.06, 13.22], [0.95, 7.02, 13.27], [4.0, 1.6, 13.93], [0.05, 1.55, 13.98], [0.77, 3.54, 14.34], [3.03, 3.6, 14.44], [3.82, 7.67, 15.15], [6.08, 7.78, 15.19], [0.75, 0.23, 15.5], [3.09, 0.19, 15.53], [0.04, 4.21, 16.47], [3.8, 4.18, 16.51], [3.03, 6.31, 16.82], [0.77, 6.42, 16.86], [6.08, 0.81, 17.56], [3.82, 0.86, 17.67], [3.09, 2.85, 18.02], [0.95, 2.81, 18.07], [4.0, 7.07, 18.74], [0.05, 7.03, 18.78], [0.77, 9.02, 19.14], [3.03, 9.07, 19.24], [3.82, 3.42, 19.97], [6.07, 3.6, 19.96], [0.77, 5.7, 20.29], [3.08, 5.59, 20.21], [0.06, 0.0, 21.31], [3.79, 0.03, 21.28], [3.05, 2.19, 21.8], [0.77, 2.26, 21.63], [0.05, 6.23, 22.39], [3.88, 6.28, 22.3], [3.11, 8.24, 22.66], [0.98, 8.23, 22.94], [4.1, 2.86, 23.8], [0.17, 2.89, 23.59], [0.8, 4.86, 24.09], [2.95, 4.73, 23.59], [4.05, 8.77, 24.45], [0.4, 8.6, 25.12], [1.01, 1.35, 24.77], [3.26, 1.09, 25.24], [2.81, 0.67, 44.74], [1.32, 3.1, 44.74], [2.95, 8.6, 45.04], [1.18, 1.34, 45.04], [4.09, 8.13, 43.44], [0.04, 0.87, 43.45], [3.99, 1.13, 43.36], [0.14, 8.39, 43.36], [3.01, 0.76, 41.72], [1.11, 3.17, 41.71], [2.92, 8.55, 41.77], [1.21, 1.28, 41.77], [4.05, 8.13, 40.1], [0.07, 0.86, 40.1], [4.0, 1.12, 40.1], [0.12, 8.36, 40.1], [3.02, 0.76, 38.45], [1.1, 3.17, 38.45], [2.91, 8.55, 38.45], [1.22, 1.27, 38.45], [4.05, 8.13, 36.79], [0.07, 0.86, 36.79], [4.0, 1.12, 36.79], [0.12, 8.36, 36.79], [3.02, 0.76, 35.14], [1.1, 3.17, 35.14], [2.91, 8.55, 35.14], [1.22, 1.27, 35.14], [4.05, 8.13, 33.49], [0.07, 0.86, 33.49], [4.0, 1.12, 33.49], [0.12, 8.36, 33.49], [3.02, 0.76, 31.84], [1.1, 3.17, 31.84], [2.91, 8.55, 31.84], [1.22, 1.27, 31.84], [4.03, 8.16, 30.15], [0.05, 0.82, 30.22], [3.99, 1.09, 30.18], [0.12, 8.34, 30.18], [2.98, 0.77, 28.53], [1.05, 3.2, 28.65], [2.9, 8.55, 28.43], [1.17, 1.3, 28.59], [4.1, 7.91, 26.86], [5.99, 1.11, 27.01], [3.92, 1.35, 27.01], [6.08, 8.54, 26.99], [2.81, 5.52, 44.74], [1.32, 7.94, 44.74], [2.95, 3.76, 45.04], [1.18, 6.18, 45.04], [4.09, 3.29, 43.44], [0.04, 5.71, 43.45], [3.99, 5.97, 43.36], [0.14, 3.55, 43.36], [3.01, 5.6, 41.72], [1.11, 8.02, 41.71], [2.92, 3.7, 41.77], [1.21, 6.12, 41.77], [4.05, 3.29, 40.1], [0.07, 5.71, 40.1], [4.0, 5.96, 40.1], [0.12, 3.52, 40.1], [3.02, 5.6, 38.45], [1.1, 8.01, 38.45], [2.91, 3.71, 38.45], [1.22, 6.12, 38.45], [4.05, 3.29, 36.79], [0.07, 5.71, 36.79], [4.0, 5.96, 36.79], [0.12, 3.52, 36.79], [3.02, 5.6, 35.14], [1.1, 8.01, 35.14], [2.91, 3.71, 35.14], [1.22, 6.12, 35.14], [4.05, 3.29, 33.49], [0.07, 5.71, 33.49], [4.0, 5.96, 33.49], [0.12, 3.52, 33.49], [3.02, 5.6, 31.84], [1.1, 8.01, 31.84], [2.91, 3.71, 31.84], [1.22, 6.12, 31.84], [4.06, 3.29, 30.17], [0.06, 5.76, 30.15], [3.99, 5.99, 30.21], [0.1, 3.57, 30.27], [3.01, 5.63, 28.58], [1.07, 8.04, 28.47], [2.84, 3.75, 28.55], [1.2, 6.14, 28.42], [3.98, 3.52, 26.87], [0.1, 5.51, 26.79], [4.16, 5.85, 27.05], [5.98, 3.5, 27.21]], "relaxed_positions_A": [[5.89, 3.18, 7.48], [3.77, 2.81, 6.8], [2.88, 4.63, 7.73], [0.77, 5.22, 7.31], [5.8, 9.26, 8.56], [3.73, 9.22, 7.89], [3.11, 1.48, 8.35], [0.94, 1.41, 8.3], [4.02, 5.85, 9.19], [0.07, 5.77, 9.24], [0.85, 7.72, 9.64], [3.13, 7.93, 9.63], [3.8, 2.17, 10.3], [6.08, 2.22, 10.23], [0.74, 4.35, 10.72], [3.09, 4.37, 10.73], [0.04, 8.44, 11.72], [3.82, 8.41, 11.73], [3.03, 0.83, 12.02], [0.77, 0.94, 12.06], [6.08, 5.02, 12.76], [3.82, 5.07, 12.87], [3.09, 7.06, 13.22], [0.95, 7.02, 13.27], [4.0, 1.6, 13.93], [0.05, 1.55, 13.98], [0.77, 3.54, 14.34], [3.03, 3.6, 14.44], [3.82, 7.67, 15.15], [6.08, 7.78, 15.19], [0.75, 0.23, 15.5], [3.09, 0.19, 15.53], [0.04, 4.21, 16.47], [3.8, 4.18, 16.51], [3.03, 6.31, 16.82], [0.77, 6.42, 16.86], [6.08, 0.81, 17.56], [3.82, 0.86, 17.67], [3.09, 2.85, 18.02], [0.95, 2.81, 18.07], [4.0, 7.07, 18.74], [0.05, 7.03, 18.78], [0.77, 9.02, 19.14], [3.03, 9.07, 19.24], [3.82, 3.42, 19.96], [6.07, 3.59, 19.97], [0.76, 5.69, 20.28], [3.08, 5.6, 20.23], [0.05, 0.01, 21.33], [3.79, 0.03, 21.28], [3.05, 2.18, 21.79], [0.77, 2.27, 21.64], [0.05, 6.24, 22.38], [3.88, 6.27, 22.31], [3.1, 8.24, 22.68], [0.97, 8.23, 22.94], [4.09, 2.85, 23.78], [0.16, 2.89, 23.61], [0.78, 4.88, 24.09], [2.93, 4.72, 23.59], [4.05, 8.79, 24.45], [0.4, 8.53, 25.15], [0.99, 1.34, 24.76], [3.25, 1.11, 25.26], [2.82, 0.67, 44.75], [1.33, 3.09, 44.75], [2.96, 8.6, 45.05], [1.19, 1.34, 45.06], [4.09, 8.13, 43.46], [0.05, 0.87, 43.46], [4.0, 1.13, 43.38], [0.15, 8.39, 43.38], [3.02, 0.76, 41.73], [1.12, 3.17, 41.73], [2.92, 8.54, 41.78], [1.22, 1.28, 41.78], [4.06, 8.13, 40.11], [0.08, 0.86, 40.11], [4.01, 1.11, 40.11], [0.13, 8.36, 40.11], [3.03, 0.76, 38.46], [1.11, 3.17, 38.46], [2.92, 8.55, 38.46], [1.22, 1.27, 38.46], [4.06, 8.13, 36.81], [0.08, 0.86, 36.81], [4.01, 1.11, 36.81], [0.13, 8.36, 36.81], [3.03, 0.76, 35.15], [1.11, 3.17, 35.15], [2.92, 8.55, 35.15], [1.22, 1.27, 35.15], [4.06, 8.13, 33.5], [0.08, 0.86, 33.5], [4.01, 1.11, 33.5], [0.13, 8.36, 33.5], [3.03, 0.76, 31.85], [1.11, 3.17, 31.85], [2.92, 8.55, 31.85], [1.22, 1.27, 31.85], [4.03, 8.15, 30.17], [0.06, 0.82, 30.24], [3.99, 1.1, 30.19], [0.13, 8.35, 30.19], [2.98, 0.77, 28.55], [1.05, 3.19, 28.67], [2.91, 8.55, 28.45], [1.18, 1.29, 28.59], [4.09, 7.92, 26.87], [5.99, 1.11, 27.02], [3.92, 1.36, 27.02], [6.08, 8.53, 27.01], [2.82, 5.52, 44.75], [1.33, 7.94, 44.75], [2.96, 3.76, 45.05], [1.19, 6.18, 45.06], [4.09, 3.29, 43.46], [0.05, 5.71, 43.46], [4.0, 5.97, 43.38], [0.15, 3.55, 43.38], [3.02, 5.6, 41.73], [1.12, 8.02, 41.73], [2.92, 3.7, 41.78], [1.22, 6.12, 41.78], [4.06, 3.28, 40.11], [0.08, 5.7, 40.11], [4.01, 5.96, 40.11], [0.13, 3.52, 40.11], [3.03, 5.6, 38.46], [1.11, 8.01, 38.46], [2.92, 3.71, 38.46], [1.22, 6.11, 38.46], [4.06, 3.28, 36.81], [0.08, 5.7, 36.81], [4.01, 5.96, 36.81], [0.13, 3.52, 36.81], [3.03, 5.6, 35.15], [1.11, 8.01, 35.15], [2.92, 3.71, 35.15], [1.22, 6.11, 35.15], [4.06, 3.28, 33.5], [0.08, 5.7, 33.5], [4.01, 5.96, 33.5], [0.13, 3.52, 33.5], [3.03, 5.6, 31.85], [1.11, 8.01, 31.85], [2.92, 3.71, 31.85], [1.22, 6.11, 31.85], [4.06, 3.29, 30.18], [0.07, 5.75, 30.17], [3.99, 5.99, 30.22], [0.11, 3.58, 30.29], [3.02, 5.62, 28.6], [1.07, 8.04, 28.5], [2.84, 3.75, 28.56], [1.21, 6.15, 28.44], [3.97, 3.53, 26.88], [0.11, 5.51, 26.81], [4.18, 5.86, 27.06], [5.98, 3.5, 27.22]], "largest_force_eV_per_A": 0.047}, "run_times": ["structure search with the learned potential PET-MAD and D3 (160 atoms): 718 s on 16 vCPUs (AMD EPYC).", "r²SCAN+rVV10 potentials and edges of a bulk crystal in our DFT code, 2 runs (8 to 16 atoms): 4 to 27 s each on 16 vCPUs (AMD EPYC).", "HSE06 band edges of a bulk crystal in our DFT code, 2 runs (8 to 16 atoms): 5 to 15 s each on 16 vCPUs (AMD EPYC).", "r²SCAN+rVV10 relaxation of a slab in our DFT code (160 atoms): 1,528 s on 16 vCPUs (AMD EPYC).", "r²SCAN+rVV10 single point of a slab in our DFT code, 5 runs (64 to 160 atoms): 29 to 168 s each on 16 vCPUs (AMD EPYC, Intel Xeon).", "r²SCAN+rVV10 relaxation of a slab in our DFT code, 4 runs (64 to 160 atoms): 59 to 344 s each on 16 vCPUs (AMD EPYC)."]}